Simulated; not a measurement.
{"reaction": "Ta(CH3)2Cl3 + Al(CH3)3 → Ta(CH3)3Cl2 + Al(CH3)2Cl", "what": "Exchange of ligands in the gas: Cl on Ta changes places with CH3 on the Al of Al(CH3)3.", "about": "One reaction of two uncharged molecules in the gas. The first is a precursor for atomic layer or chemical vapour deposition, a fragment of one or the product of its earlier exchanges, and the other a co-reactant, etchant, by-product or radical that it may meet. Such reactions run where doses overlap, and are only analogues of those on a surface. The reaction was listed by rule, so the same pair may react faster in another way, and its molecules may never have been made. Each is taken as a monomer, though some, such as BH3 and many of Al's, dimerise. Formulas show which atoms are joined, and no multiple bonds.", "method": {"program": "PySCF 2.15.1, in Gaussian basis sets with density fitting. Elements beyond Kr have scalar-relativistic core potentials, and lighter ones no relativity.", "search": "The learned potential OrbMol-v2 searched each molecule's shapes, conformers and spins. It sought the path from random guesses with the bonds half made, and by drawing the free molecules together, and followed each saddle down on both sides. Isomers of one complex are taken to interconvert freely.", "structures": "The lowest few forms of each molecule and the lowest path's saddles were relaxed in ωB97X-D3(BJ), in def2-TZVP with def2-SVP on C and H. So were that path's intermediates, and the reactants' complex and the deepest one where the potential binds them by over 34 kJ/mol, in one whole spin. That functional also gave the harmonic vibrations (by finite differences), the dipoles, the Mayer bond orders and the Hirshfeld charges, whose free atoms are spherical, spin-restricted Hartree–Fock ones.", "energies": "Single points on those structures in def2-TZVPD, with no counterpoise correction. ωB97M-V is the main method, and each molecule has the spin that is lowest in it. Open shells are unrestricted, and so is a singlet saddle, pair's complex or molecule with a partly filled d shell, where ωB97X-D3(BJ) finds that lower. Those states were tested for stability only in that functional, from which the others start. The d⁰ molecules of Cr, Ru and Os were tested too, unless a doubt says otherwise, but are taken as open shells only where all four functionals prefer that by 8 kJ/mol or more, since exact exchange favours it. Other singlet molecules are restricted and untested. r²SCAN has no exact exchange, and usually puts barriers too low. Spin–orbit coupling is left out, but for the levels of free O, OH and halogen atoms, which are from separate first-order PBE0 runs in our DFT code.", "CCSD(T)": "On restricted Hartree–Fock orbitals with a frozen core, in def2-TZVPP, plus MP2's change on going to def2-QZVPP. It isn't extrapolated to a complete basis. Transition metals' outer s and p shells, and the d shells of Ga to Br and In to I, are correlated in these valence bases with no counterpoise correction, which overbinds their saddles and complexes (by up to 26 kJ/mol, or 39%, in a few tests in MP2).", "thermal_terms": "Ideal gases at 1 bar, of rigid rotors with unscaled harmonic vibrations, each in one conformer. The entropy of modes under about 100 cm⁻¹ is damped by Grimme's formula. All the methods share these terms.", "rates": "Transition-state theory from the free reactants over each saddle, with Eckart's tunnelling. That is in series with their meeting, as hard spheres 5 Å across, and with the products' parting, by detailed balance with such a meeting (or for a single product, with its falling apart at kT/h). They're forward rates, in the limit of high pressure, with any complex in a steady state. An error of 10 kJ/mol changes one eightfold at 300 °C. The shared entropies' error can be tenfold too, and isn't in the spread."}, "known_errors": ["Against measurements on small molecules, ωB97M-V missed three of our five marks. Its reaction enthalpies are off by 7 kJ/mol on average (8%) in 27 cases with no transition metal, which passed, and by 20 (24%) in 14 with one, which missed. Its 16 rates of abstraction are off threefold on average, which passed. Its 12 other rates are off twentyfold, and their changes between like cases by 106%, which missed. The worst are its only two of transition metals: Ti(NMe2)4 with NH3 is ten million times too slow, for no known reason, and Fe(CO)4 with H2, which changes spin, 20,000 times too fast. Its 20 activation energies are off by 7 kJ/mol (42%), which missed. In that order CCSD(T), which lacks that Ti case, is off by 6%, 16%, elevenfold, eightfold and 21%. Four more cases have no calculated rate. Nearly all the rates are of silanes and germanes, and none is of Mo, W, Ru, Rh or Ir, nor of an exchange between centres, a silylation, an addition to an oxo or a transfer of O.", "In 47 random cases with a rate, most of them small, a separate search from other random starts gave one over ten times higher in 1 (2%), by 300,000 times, and over ten times lower in 2.", "DFT refines only the potential's lowest saddle for a stage, unless that fails. "], "molecules": {"Ta(CH3)2Cl3": {"spin": "singlet", "reacting_bonds": ["Ta–Cl 2.28 Å, order 1.16"], "charges_e": ["Ta +0.65"], "dipole_D": 1.41, "symmetry_number": 2}, "Al(CH3)3": {"spin": "singlet", "reacting_bonds": ["Al–C 1.96 Å, order 1.05"], "dipole_D": 0.01, "symmetry_number": 6}, "Ta(CH3)3Cl2": {"spin": "singlet", "reacting_bonds": ["Ta–C 2.14 Å, order 1.10"], "charges_e": ["Ta +0.68"], "dipole_D": 0.05, "symmetry_number": 6}, "Al(CH3)2Cl": {"spin": "singlet", "reacting_bonds": ["Al–Cl 2.11 Å, order 1.14"], "charges_e": ["Al +0.58"], "dipole_D": 2.18, "symmetry_number": 2}}, "reaction_enthalpy_at_298_K_kJ_mol": {"ωB97M-V": -20.6, "PW6B95-D3(BJ)": -16.9, "PBE0-D3(BJ)": -17.9, "r²SCAN-D4": -17.7, "CCSD(T)": -19.7, "range": "3.7 kJ/mol, 20% of their mean size", "signs": "agree"}, "of_which_zero_point_kJ_mol": -0.1, "reaction_entropy_at_298_K_J_mol_K": 2.5, "ωB97M-V_reaction_free_energy_at_1_bar_kJ_mol": {"100 °C": -21.4, "200 °C": -21.5, "300 °C": -21.6, "400 °C": -21.6}, "paths": [{"whole_spin": "singlet", "tries": 64, "path": "The lowest found. A lower one may exist.", "stages": [{"no_barrier": "On the potential the free reactants can fall together into an intermediate with both the old and the new bonds with no barrier. ωB97X-D3(BJ) single points at 22 places on that approach, from +3 to -71 kJ/mol over those molecules in their lowest spins, show none over 4 kJ/mol, though one between two of them wouldn't show, and that functional and basis tend to bind more than ωB97M-V does."}, {"no_barrier": "On the potential the free products can fall together into an intermediate with both the old and the new bonds with no barrier. ωB97X-D3(BJ) single points at 21 places on that approach, from +27 to -48 kJ/mol over those molecules in their lowest spins, show none over 4 kJ/mol, though one between two of them wouldn't show, and that functional and basis tend to bind more than ωB97M-V does."}], "lowest_complexes_found": [{"what": "the products' complex", "enthalpy_over_the_free_reactants_at_298_K_kJ_mol": {"ωB97M-V": -75.7, "PW6B95-D3(BJ)": -73.7, "PBE0-D3(BJ)": -70.2, "r²SCAN-D4": -64.3, "range": "11.4 kJ/mol, 16% of their mean size", "signs": "agree"}, "entropy_at_298_K_J_mol_K": -192.1, "parting": ["Ta–Cl 2.62 Å, order 0.48", "Al–C 3.77 Å, order 0.00"], "forming": ["Ta–C 2.17 Å, order 1.13", "Al–Cl 2.26 Å, order 0.68"], "other_bonds_between_the_two": ["Cl–Al 2.29 Å, order 0.62"], "charge_on_the_first_reactants_atoms_e": 0.09}, {"what": "an intermediate with both the old and the new bonds", "enthalpy_over_the_free_reactants_at_298_K_kJ_mol": {"ωB97M-V": -39.4, "PW6B95-D3(BJ)": -39.0, "PBE0-D3(BJ)": -36.0, "r²SCAN-D4": -32.2, "range": "7.2 kJ/mol, 20% of their mean size", "signs": "agree"}, "entropy_at_298_K_J_mol_K": -186.8, "parting": ["Ta–Cl 2.66 Å, order 0.45", "Al–C 2.15 Å, order 0.50"], "forming": ["Ta–C 2.37 Å, order 0.69", "Al–Cl 2.22 Å, order 0.69"], "charge_on_the_first_reactants_atoms_e": 0.05}, {"what": "the reactants' complex", "enthalpy_over_the_free_reactants_at_298_K_kJ_mol": {"ωB97M-V": -30.9, "PW6B95-D3(BJ)": -32.5, "PBE0-D3(BJ)": -31.2, "r²SCAN-D4": -28.9, "range": "3.6 kJ/mol, 12% of their mean size", "signs": "agree"}, "entropy_at_298_K_J_mol_K": -162.6, "parting": ["Ta–Cl 2.38 Å, order 0.90", "Al–C 1.97 Å, order 1.04"], "forming": ["Ta–C 4.27 Å, order 0.00", "Al–Cl 2.61 Å, order 0.25"], "charge_on_the_first_reactants_atoms_e": 0.23}]}], "rates": {"no_saddle": "The methods enter only by the reaction's free energy, so their agreement says nothing of the rate's error.", "°C": [100, 200, 300, 400], "log10_rate_constant_cm3_per_molecule_and_s": {"hard spheres": [-9.5, -9.5, -9.5, -9.4]}, "ωB97M-V_log10_chance_per_collision": [0.0, 0.0, 0.0, 0.0], "ωB97M-V_limited_at_300_°C_by": "the reactants' meeting, so this is only a ceiling, and the need to line up can make the real rate far lower"}, "run_times": ["search over shapes, conformers and spins, with the learned potential OrbMol-v2, 4 runs (10 to 15 atoms): 26 to 43 s each on 4 vCPUs (AMD EPYC).", "ωB97X-D3(BJ) relaxations and vibrations, and single points in four functionals, in PySCF, 2 runs (12 to 15 atoms): 528 to 556 s each on 8 vCPUs (AMD EPYC).", "ωB97X-D3(BJ) relaxations and vibrations, and single points in four functionals, in PySCF, 2 runs (10 to 13 atoms): 141 to 320 s each on 4 vCPUs (AMD EPYC).", "search for a reaction's path, with the learned potential OrbMol-v2 (25 atoms): 832 s on 16 vCPUs (AMD EPYC).", "ωB97X-D3(BJ) single points along a path, in PySCF, 2 runs (25 atoms): 520 to 1,143 s each on 16 vCPUs (AMD EPYC).", "ωB97X-D3(BJ) relaxation of a complex, its vibrations, and single points in four functionals, in PySCF, 3 runs (25 atoms): 2,415 to 2,992 s each on 16 vCPUs (AMD EPYC).", "CCSD(T) in a triple-zeta basis, and MP2 in that and a quadruple-zeta one, in PySCF, 2 runs (12 to 15 atoms): 1,917 to 2,307 s each on 16 vCPUs (AMD EPYC).", "CCSD(T) in a triple-zeta basis, and MP2 in that and a quadruple-zeta one, in PySCF, 2 runs (10 to 13 atoms): 167 to 398 s each on 8 vCPUs (AMD EPYC)."]}